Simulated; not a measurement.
{"reaction": "RuCp2 + SiH(NH2)3 → RuHCp + Si(NH2)3(cyclo[CHCHCHCHCH])", "site": "SiH(NH2)3 stands for a hydride on nitride. The surface is silicon nitride.", "what": "Exchange. It breaks Ru–C and Si–H, and makes Ru–H and Si–C.", "abbreviations": {"Cp": "cyclopentadienyl, C5H5"}, "about": "In area-selective deposition, unwanted growth often starts at a few sites or flaws of the surface that should stay bare. This is one first reaction at such a site, of a precursor, a fragment of one, an inhibitor, a co-reactant or a by-product. The second reactant is a small molecule that stands for one site of a surface, and its other groups only cap the bonds that would go on into the solid. It's free in the gas, so it lacks the solid's stiffness, crowding and neighbouring sites, and a cap that bends round and binds can set a value or a trend. Each molecule is taken as a monomer, though some dimerise, as many of Al's do. The entropies and rates are those of two free molecules, so they don't give a chance of sticking to a surface. The reaction was listed by rule, so the same pair may react faster in another way, and its molecules may never have been made. A complex may be held by a cap, and needn't be the lowest. Formulas show which atoms were joined at the start, and no multiple bonds.", "method": {"program": "PySCF 2.15.1, in Gaussian basis sets with density fitting. Elements beyond Kr have scalar-relativistic core potentials, and lighter ones no relativity.", "search": "The learned potential OrbMol-v2 searched each molecule's shapes, conformers and spins. It sought the path from random guesses with the bonds half made, and by drawing the free molecules together, and followed each saddle down on both sides. Isomers of one complex are taken to interconvert freely.", "structures": "The lowest few forms of each molecule and the lowest path's saddles were relaxed in ωB97X-D3(BJ), in def2-TZVP with def2-SVP on C and H. So were that path's intermediates, and the reactants' complex and the deepest one where the potential binds them by over 34 kJ/mol, in one whole spin. That functional also gave the harmonic vibrations (by finite differences), the dipoles, the Mayer bond orders and the Hirshfeld charges, whose free atoms are spherical, spin-restricted Hartree–Fock ones.", "energies": "Single points on those structures in def2-TZVPD, with no counterpoise correction. ωB97M-V is the main method, and each molecule has the spin that is lowest in it. Open shells are unrestricted, and so is a singlet saddle, pair's complex or molecule with a partly filled d shell, where ωB97X-D3(BJ) finds that lower. Those states were tested for stability only in that functional, from which the others start. The d⁰ molecules of Cr, Ru and Os were tested too, unless a doubt says otherwise, but are taken as open shells only where all four functionals prefer that by 8 kJ/mol or more, since exact exchange favours it. Other singlet molecules are restricted and untested. r²SCAN has no exact exchange, and usually puts barriers too low. Spin–orbit coupling is left out, but for the levels of free O, OH and halogen atoms, which are from separate first-order PBE0 runs in our DFT code.", "thermal_terms": "Ideal gases at 1 bar, of rigid rotors with unscaled harmonic vibrations, each in one conformer. The entropy of modes under about 100 cm⁻¹ is damped by Grimme's formula. All the methods share these terms.", "rates": "Transition-state theory from the free reactants over each saddle, with Eckart's tunnelling. That is in series with their meeting, as hard spheres 5 Å across, and with the products' parting, by detailed balance with such a meeting (or for a single product, with its falling apart at kT/h). They're forward rates, in the limit of high pressure, with any complex in a steady state. An error of 10 kJ/mol changes one eightfold at 300 °C. The shared entropies' error can be tenfold too, and isn't in the spread."}, "known_errors": ["Against measurements on small molecules, ωB97M-V missed three of our five marks. Its reaction enthalpies are off by 7 kJ/mol on average (8%) in 27 cases with no transition metal, which passed, and by 20 (24%) in 14 with one, which missed. Its 16 rates of abstraction are off threefold on average, which passed. Its 12 other rates are off twentyfold, and their changes between like cases by 106%, which missed. The worst are its only two of transition metals: Ti(NMe2)4 with NH3 is ten million times too slow, for no known reason, and Fe(CO)4 with H2, which changes spin, 20,000 times too fast. Its 20 activation energies are off by 7 kJ/mol (42%), which missed. In that order CCSD(T), which lacks that Ti case, is off by 6%, 16%, elevenfold, eightfold and 21%. Four more cases have no calculated rate. Nearly all the rates are of silanes and germanes, and none is of Mo, W, Ru, Rh or Ir, nor of an exchange between centres, a silylation, an addition to an oxo or a transfer of O.", "In 47 random cases with a rate, most of them small, a separate search from other random starts gave one over ten times higher in 1 (2%), by 300,000 times, and over ten times lower in 2.", "DFT refines only the potential's lowest saddle for a stage, unless that fails. ", "No site's model was checked against a measurement on a surface. So a small difference between two sites may be chance."], "molecules": {"RuCp2": {"spin": "singlet", "reacting_bonds": ["Ru–C 2.17 Å, order 0.49; summed over that group's 5 donor atoms, 2.44"], "charges_e": ["Ru +0.30"], "dipole_D": 0.0, "symmetry_number": 10}, "SiH(NH2)3": {"spin": "singlet", "reacting_bonds": ["Si–H 1.49 Å, order 0.95"], "charges_e": ["Si +0.42"], "dipole_D": 1.11, "symmetry_number": 1}, "RuHCp": {"spin": "singlet", "reacting_bonds": ["Ru–H 1.66 Å, order 0.91"], "charges_e": ["Ru +0.30"], "dipole_D": 2.26, "symmetry_number": 1}, "Si(NH2)3(cyclo[CHCHCHCHCH])": {"spin": "singlet", "reacting_bonds": ["Si–C 1.91 Å, order 0.92"], "charges_e": ["Si +0.45"], "dipole_D": 1.3, "symmetry_number": 1}}, "reaction_enthalpy_at_298_K_kJ_mol": {"ωB97M-V": 339.0, "PW6B95-D3(BJ)": 349.8, "PBE0-D3(BJ)": 340.3, "r²SCAN-D4": 339.3, "range": "10.8 kJ/mol, 3% of their mean size", "signs": "agree"}, "of_which_zero_point_kJ_mol": -11.4, "reaction_entropy_at_298_K_J_mol_K": 60.0, "ωB97M-V_reaction_free_energy_at_1_bar_kJ_mol": {"100 °C": 317.1, "200 °C": 311.6, "300 °C": 306.2, "400 °C": 300.8}, "paths": [{"whole_spin": "singlet", "tries": 124, "path": "The lowest found. A lower one may exist.", "stages": [{"saddle_between": "the reactants' complex and the products' complex, by descents in DFT", "imaginary_mode_cm-1": "150i", "enthalpy_over_the_free_reactants_at_298_K_kJ_mol": {"ωB97M-V": 214.3, "PW6B95-D3(BJ)": 212.6, "PBE0-D3(BJ)": 197.8, "r²SCAN-D4": 194.8, "range": "19.5 kJ/mol, 10% of their mean size", "signs": "agree"}, "of_which_zero_point_kJ_mol": 3.7, "entropy_at_298_K_J_mol_K": -175.5, "parting": ["Ru–C 2.32 Å, order 0.34", "Si–H 1.73 Å, order 0.47"], "forming": ["Ru–H 1.65 Å, order 0.48", "Si–C 2.30 Å, order 0.48"], "other_bonds_between_the_two": ["Ru–Si 2.40 Å, order 0.45", "Ru–N 2.17 Å, order 0.42"], "charge_on_the_first_reactants_atoms_e": -0.06, "structure_Å": "Ru 0.00 0.00 0.00; C 0.94 -0.65 1.85; H 0.62 -0.38 2.85; C 0.54 -1.83 1.11; H -0.15 -2.60 1.45; C 1.22 -1.80 -0.14; H 1.11 -2.53 -0.94; C 2.06 -0.63 -0.20; H 2.75 -0.36 -0.99; C 1.88 0.07 1.05; H 2.37 1.00 1.33; C -3.43 -0.10 0.04; H -3.48 -1.03 -0.54; C -2.20 0.53 0.52; H -1.57 -0.19 1.13; C -2.64 1.67 1.33; H -1.97 2.34 1.86; C -4.01 1.75 1.26; H -4.63 2.52 1.73; C -4.50 0.65 0.46; H -5.55 0.45 0.25; N -0.21 2.69 -2.12; H 0.77 2.74 -1.93; H -0.49 3.20 -2.94; Si -1.26 1.58 -1.29; H 0.01 1.65 -0.10; N -0.96 -0.04 -1.94; H -1.72 -0.71 -2.01; H -0.35 -0.10 -2.74; N -2.74 2.30 -1.72; H -2.74 3.31 -1.81; H -3.59 1.98 -1.28"}], "lowest_complexes_found": [{"what": "the products' complex", "enthalpy_over_the_free_reactants_at_298_K_kJ_mol": {"ωB97M-V": 83.4, "PW6B95-D3(BJ)": 90.8, "PBE0-D3(BJ)": 72.1, "r²SCAN-D4": 65.7, "range": "25.1 kJ/mol, 32% of their mean size", "signs": "agree"}, "entropy_at_298_K_J_mol_K": -176.2, "parting": ["Ru–C 2.12 Å, order 0.54; summed over that group's 5 donor atoms, 2.45", "Si–H 2.59 Å, order 0.00"], "forming": ["Ru–H 1.57 Å, order 0.77", "Si–C 1.89 Å, order 0.98"], "charge_on_the_first_reactants_atoms_e": 0.01}]}], "rates": {"°C": [100, 200, 300, 400], "log10_rate_constant_cm3_per_molecule_and_s": {"ωB97M-V": [-54.0, -44.0, -37.4, -32.9], "PW6B95-D3(BJ)": [-55.5, -45.1, -38.4, -33.7], "PBE0-D3(BJ)": [-54.2, -44.1, -37.5, -32.9], "r²SCAN-D4": [-54.0, -44.0, -37.4, -32.8], "range": [1.5, 1.1, 1.0, 0.9]}, "ωB97M-V_log10_chance_per_collision": [-44.4, -34.5, -28.0, -23.5], "ωB97M-V_limited_at_300_°C_by": "the products' parting, so this is only a ceiling, and the need to line up can make the real rate far lower", "ωB97M-V_tunnelling_factor_at_the_highest_saddle": [1.0, 1.0, 1.0, 1.0]}, "doubts": ["Some of these results are doubtful; see the notes after them."], "notes_on_the_results": {"doubts": ["The highest saddle is also held by another of the model's groups (Ru–N 2.17 Å, order 0.42). Unless that is a neighbouring group of the site itself, a surface may not offer it, so the saddle may lie too low."]}, "run_times": ["search over shapes, conformers and spins, with the learned potential OrbMol-v2, 4 runs (11 to 21 atoms): 30 to 160 s each on 4 vCPUs (AMD EPYC).", "ωB97X-D3(BJ) relaxations and vibrations, and single points in four functionals, in PySCF, 4 runs (11 to 21 atoms): 147 to 1,878 s each on 8 vCPUs (AMD EPYC).", "search for a reaction's path, with the learned potential OrbMol-v2 (32 atoms): 2,698 s on 16 vCPUs (AMD EPYC).", "ωB97X-D3(BJ) saddle search and vibrations, and single points in four functionals, in PySCF (32 atoms): 11,469 s on 16 vCPUs (AMD EPYC).", "ωB97X-D3(BJ) relaxation of a complex, its vibrations, and single points in four functionals, in PySCF (32 atoms): 6,766 s on 16 vCPUs (AMD EPYC)."]}